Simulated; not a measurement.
{"series": "Core-level shifts of the host's atoms around a guest on a site of O next to Ti on a site of Zr in monoclinic ZrO₂", "what_changes": "the guest and the charge, and with them at times the shape or the kind of site", "about": "These values are gathered from the members' own records, and the series may have further members that aren't given here. A pair of members is compared in the methods that have both. The methods disagree on it if two put it in opposite orders, each by more than any stated margin, and it's otherwise too close to tell if one is within that margin. Signs are counted likewise. A percentage is null where the mean size is within the margin. Agreement between methods doesn't show that they're right.", "quantities": [{"quantity": "the O 1s shift of any O that is bonded to H, or else of the defect's own O, or else of the one whose bonds it changes most, or if our count of bonds finds none, of the one within 5.5 Å that has the largest initial-state shift, against its own site in the perfect crystal (or, if it's on none, the mean of the sites), in eV", "methods_and_checks": ["Each is a ΔSCF shift in VASP, with a whole core hole, on r²SCAN's structure in a cell of 144 sites, and is positive for a higher binding energy. A small v is a vacancy. This method missed its lab check: r²SCAN's shifts of hosts' atoms were a mean 56% off those measured for the same bonds at surfaces, at interfaces and in films, mostly too large at charged defects and too small at neutral ones, and its shifts of guests were 89% off. That of Si–H in silicon had the wrong sign, and no metal's line was checked."], "members": [{"member": "C_O–Ti_Zr(+2)", "note": "The O is on or near a site of its own, 1.5 Å from the nearest part of the defect, and has 1 C at 1.49 Å, 2 Zr at 2.21 to 2.22 Å and 1 Ti at 2.34 Å. The empty site of O is of kind 2 of 2, which has 3 Zr at 2.05 to 2.16 Å in the perfect crystal.", "r²SCAN": 1.74, "HSE06": 1.8, "PBEsol": 1.71}, {"member": "C_O–Ti_Zr(-2)", "note": "The O is on or near a site of its own, 2.3 Å from the nearest part of the defect, and has 2 Zr at 2.01 to 2.09 Å and 1 Ti at 2.30 Å. The site of O that holds C is of kind 1 of 2, which has 4 Zr at 2.15 to 2.27 Å in the perfect crystal.", "r²SCAN": -0.88, "HSE06": -0.91, "PBEsol": -0.86}, {"member": "F_O–Ti_Zr(+1)", "note": "The O is on or near a site of its own, 1.9 Å from the nearest part of the defect, and has 1 Ti at 1.88 Å and 2 Zr at 2.17 to 2.21 Å. The site of O that holds F is of kind 2 of 2, which has 3 Zr at 2.05 to 2.16 Å in the perfect crystal.", "r²SCAN": 0.33, "HSE06": 0.36, "PBEsol": 0.31}, {"member": "N_O–Ti_Zr(+3)", "note": "The O is on or near a site of its own, 1.5 Å from the nearest part of the defect, and has 1 N at 1.46 Å, 1 Ti at 1.98 Å and 2 Zr at 2.43 to 2.75 Å. The empty site of O is of kind 2 of 2, which has 3 Zr at 2.05 to 2.16 Å in the perfect crystal.", "r²SCAN": 2.89, "HSE06": 3.0, "PBEsol": 2.78}], "agreement": {"margin": 0.1, "all methods": {"on_each_member's_sign": {"agree": 4, "disagree": 0}, "on_each_pair's_order": {"agree": 6, "disagree": 0}}, "HSE06 against r²SCAN": {"on_each_member's_sign": {"agree": 4, "disagree": 0}, "on_each_pair's_order": {"agree": 6, "disagree": 0}, "mean_difference": 0.0425, "mean_absolute_difference_as_percent_of_the_mean_size": 3.9, "mean_absolute_difference_in_changes_between_members_as_percent_of_their_mean_size": 3.5}, "PBEsol against r²SCAN": {"on_each_member's_sign": {"agree": 4, "disagree": 0}, "on_each_pair's_order": {"agree": 6, "disagree": 0}, "mean_difference": -0.035, "mean_absolute_difference_as_percent_of_the_mean_size": 3.1, "mean_absolute_difference_in_changes_between_members_as_percent_of_their_mean_size": 3.1}}}]}